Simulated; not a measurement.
{"series": "Thermal ALD from TiCpCl3 and SiH2I2", "what_changes": "the film or its face", "about": "These values are gathered from the members' own records, and the series may have further members that aren't given here. A pair of members is compared in the methods that have both. The methods disagree on it if two put it in opposite orders, each by more than any stated margin, and it's otherwise too close to tell if one is within that margin. Signs are counted likewise. A percentage is null where the mean size is within the margin. Agreement between methods doesn't show that they're right.", "quantities": [{"quantity": "the lowest temperature at which one dose of the precursor by itself leaves a C atom a nm² in broken ligands, in K", "methods_and_checks": ["Our own mean-field simulations of thermal ALD on one face of the film, every 25 °C from 50 to 650 °C, with rate constants from plane-wave DFT: rev-vdW-DF2's structures and vibrations, and each functional's single points. Doses are 10 Pa of the precursor for 2 s and 100 Pa of each co-reactant for 10 s. optB88-vdW is close kin to rev-vdW-DF2, and RPBE has no dispersion, which can give a molecule a false barrier to landing. The model has only the film's own surface and buries free carbon only where a quantity says so, so it can miss the decomposition that ends a real window. It assumes that by-products never return, so that an uphill cycle can run, that a dose of Si or B limits itself, and that just one layer of a compound film can react in a cycle, and mixes freely. It also assumes that H and a co-reactant's own species don't crowd the precursor's, though in DFT's layers they do. Many windows rest on that, so a note gives rev-vdW-DF2's value with shared crowding where it differs. Each cycle has its own list of steps, whose choice can change a carbon-bearing precursor's growth hundreds of times, and decide whether there is any. A full layer can jam, since a step's products need their whole size in it, which can give a false lack of growth. Growth can be very sensitive to those sizes: making one residue 7% smaller cut one cycle's a hundredfold, and giving fragments that differ only in H their own sizes, in place of one, moved some onsets by over 200 K, in several functionals alike. Growth counts as the film's where it's near its composition, the precursor doesn't go on depositing with its residues, and no one foreign solid stays favoured, with over one atom a nm² of its foreign elements on the face, through all the doses (in unlimited growth, the precursor's) of the last cycle, or of most of the last ones where they swing. One usually is after some dose, so a real film may be impure. Growth doesn't count as self-limited where a longer dose of the precursor, or of a co-reactant with Al or Zn, was found to raise the deposit steeply, to several layers. All four functionals put every checked deposition from a halide, a carbonyl or RuO4 too far uphill, by about half of its enthalpy's mean size, so a lack of growth, or etching, may be false even where they agree. This model missed our pass mark against published processes (70% of each outcome right, and temperatures within 50 K, better than guessing their median and 75% in order). So did an earlier version, whose cases guided its changes. It ran at its own doses, on flat faces, and is fitted to no case, but wasn't built blind to any. Growth counted, self-limited or not, at any temperature that the paper tried, unless one foreign solid stayed favoured. The figures are rev-vdW-DF2's. Its new cases are too few for a pass. Of 6 processes that grew the metal, it grew it in 3, but all of those are just old cases with one more dose. In 6 that grew an oxide or a nitride, it grew no metal, but nothing else either. For 7 precursors, its temperatures of decomposition were a mean 219 K from the published ones (42% of the absolute temperature; +162 K with its sign), or 120 K (23%; +40 K) if their carbon can become graphite, against 85 K for guessing their median. Many of the published ones are only upper bounds, and one is disputed. On the old cases, which are no test of the changes, it grew the metal in 19 of the 24 that did (RPBE in 4, and rev-vdW-DF2 in 2 if every adsorbate crowds every other), and wrongly in 3 of the 11 that didn't. It was off by 78 K (16%; +58 K) in 18 lowest reported temperatures of growth, against 47 K for guessing, and by 267 K (50%; +255 K) in 8 of decomposition, or 126 K (24%; +37 K) with graphite, against 86 K. Temperatures outside 50 to 650 °C count as those ends, and without graphite 9 of the 15 precursors didn't decompose below 650 °C. Most of the processes that grew the metal burn the ligands of Ru, Rh or Ir, and none confirms the model's growth from a chloride, or of a silicide or an aluminide. The model also missed our pass mark on published processes for Co, Cu, Ni, Pt, W and four nitrides, with no silicide or aluminide among them. They were listed beforehand, but the model was then changed after runs on closely related cycles, and a few weren't calculated. In rev-vdW-DF2 it grew the metal in 13 of 15 that did (7 if every adsorbate crowds every other, and 4 in RPBE), though two of those were only a Cu precursor's own decomposition. The count stayed at 13 until more of nitrogen's steps were added, which made it 14, but that came after these results had been seen, so the gain is no test. It grew the metal in just 2 of 12 more that had been set aside as poorer tests. It grew a conducting nitride in 2 of 10 that did, and only from 450 °C. Of 28 that gave an oxide, another nitride or nothing, it wrongly grew the conductor in 11 (4 with that crowding), and nothing in 14. With O₂ or O₃ as the only co-reactant, all 12 processes of Co, Cu, Ni and W really gave oxides, but it gave the metal in 7. It was off by a mean 122 K (23% of the absolute temperature; +89 K with its sign) in 11 lowest reported temperatures of growth, most of all on the nitrides, against 79 K for guessing their median. In 11 temperatures of decomposition, many only bounds and none on Cu or Ni, it was off by 264 K (51%; +264 K), or 135 K (26%; +84 K) with graphite, against 66 K. Those figures count as 650 °C the 2 that didn't grow below that, and the 7 that didn't decompose (1 with graphite)."], "members": [{"member": "C49-TiSi₂(021)", "note": "None up to 923 K in RPBE. With shared crowding, 798 K. The precursor's carbon has no sink in the model's main runs, so any that stays shuts the face, and limits the growth by assumption. A lack of deposition by the precursor alone, or a window's upper end, is therefore no sign that it's stable. In the other limit, if its carbon can also become graphite with no barrier, which may be too easy, the precursor alone first goes on depositing at 475 °C in rev-vdW-DF2. Only bare C atoms and chains become graphite, so any other fragments can jam the face, and delay that by over 100 K.", "rev-vdW-DF2": 598.0, "r²SCAN+rVV10": 598.0, "optB88-vdW": 573.0}, {"member": "C54-TiSi₂(111)", "note": "None up to 923 K in RPBE. The precursor's carbon has no sink in the model's main runs, so any that stays shuts the face, and limits the growth by assumption. A lack of deposition by the precursor alone, or a window's upper end, is therefore no sign that it's stable. In the other limit, if its carbon can also become graphite with no barrier, which may be too easy, the precursor alone first goes on depositing at 475 °C in rev-vdW-DF2. Only bare C atoms and chains become graphite, so any other fragments can jam the face, and delay that by over 100 K.", "rev-vdW-DF2": 623.0, "r²SCAN+rVV10": 648.0}, {"member": "C54-TiSi₂(131)", "note": "With shared crowding, 573 K. The precursor's carbon has no sink in the model's main runs, so any that stays shuts the face, and limits the growth by assumption. A lack of deposition by the precursor alone, or a window's upper end, is therefore no sign that it's stable. In the other limit, if its carbon can also become graphite with no barrier, which may be too easy, the precursor alone first goes on depositing at 425 °C in rev-vdW-DF2. Only bare C atoms and chains become graphite, so any other fragments can jam the face, and delay that by over 100 K.", "rev-vdW-DF2": 423.0, "optB88-vdW": 423.0, "RPBE": 573.0}, {"member": "TiSi(210)", "note": "With shared crowding, 448 K. The precursor's carbon has no sink in the model's main runs, so any that stays shuts the face, and limits the growth by assumption. A lack of deposition by the precursor alone, or a window's upper end, is therefore no sign that it's stable. In the other limit, if its carbon can also become graphite with no barrier, which may be too easy, the precursor alone first goes on depositing at 350 °C in rev-vdW-DF2. Only bare C atoms and chains become graphite, so any other fragments can jam the face, and delay that by over 100 K.", "r²SCAN+rVV10": 448.0, "RPBE": 748.0}, {"member": "Ti₅Si₃(0001)", "note": "Perhaps lower in rev-vdW-DF2, r²SCAN+rVV10, optB88-vdW and RPBE. The precursor's carbon has no sink in the model's main runs, so any that stays shuts the face, and limits the growth by assumption. A lack of deposition by the precursor alone, or a window's upper end, is therefore no sign that it's stable. In the other limit, if its carbon can also become graphite with no barrier, which may be too easy, the precursor alone still stops up to 650 °C in rev-vdW-DF2. Other residues, or fragments that don't reach bare C, can still shut the face, so that is no sign of stability either.", "rev-vdW-DF2": 323.0, "r²SCAN+rVV10": 323.0, "optB88-vdW": 323.0, "RPBE": 323.0}]}, {"quantity": "the lowest temperature at which the precursor by itself goes on depositing if its carbon can also become graphite with no barrier, in K", "methods_and_checks": ["Our own mean-field simulations of thermal ALD on one face of the film, every 25 °C from 50 to 650 °C, with rate constants from plane-wave DFT: rev-vdW-DF2's structures and vibrations, and each functional's single points. Doses are 10 Pa of the precursor for 2 s and 100 Pa of each co-reactant for 10 s. optB88-vdW is close kin to rev-vdW-DF2, and RPBE has no dispersion, which can give a molecule a false barrier to landing. The model has only the film's own surface and buries free carbon only where a quantity says so, so it can miss the decomposition that ends a real window. It assumes that by-products never return, so that an uphill cycle can run, that a dose of Si or B limits itself, and that just one layer of a compound film can react in a cycle, and mixes freely. It also assumes that H and a co-reactant's own species don't crowd the precursor's, though in DFT's layers they do. Many windows rest on that, so a note gives rev-vdW-DF2's value with shared crowding where it differs. Each cycle has its own list of steps, whose choice can change a carbon-bearing precursor's growth hundreds of times, and decide whether there is any. A full layer can jam, since a step's products need their whole size in it, which can give a false lack of growth. Growth can be very sensitive to those sizes: making one residue 7% smaller cut one cycle's a hundredfold, and giving fragments that differ only in H their own sizes, in place of one, moved some onsets by over 200 K, in several functionals alike. Growth counts as the film's where it's near its composition, the precursor doesn't go on depositing with its residues, and no one foreign solid stays favoured, with over one atom a nm² of its foreign elements on the face, through all the doses (in unlimited growth, the precursor's) of the last cycle, or of most of the last ones where they swing. One usually is after some dose, so a real film may be impure. Growth doesn't count as self-limited where a longer dose of the precursor, or of a co-reactant with Al or Zn, was found to raise the deposit steeply, to several layers. All four functionals put every checked deposition from a halide, a carbonyl or RuO4 too far uphill, by about half of its enthalpy's mean size, so a lack of growth, or etching, may be false even where they agree. This model missed our pass mark against published processes (70% of each outcome right, and temperatures within 50 K, better than guessing their median and 75% in order). So did an earlier version, whose cases guided its changes. It ran at its own doses, on flat faces, and is fitted to no case, but wasn't built blind to any. Growth counted, self-limited or not, at any temperature that the paper tried, unless one foreign solid stayed favoured. The figures are rev-vdW-DF2's. Its new cases are too few for a pass. Of 6 processes that grew the metal, it grew it in 3, but all of those are just old cases with one more dose. In 6 that grew an oxide or a nitride, it grew no metal, but nothing else either. For 7 precursors, its temperatures of decomposition were a mean 219 K from the published ones (42% of the absolute temperature; +162 K with its sign), or 120 K (23%; +40 K) if their carbon can become graphite, against 85 K for guessing their median. Many of the published ones are only upper bounds, and one is disputed. On the old cases, which are no test of the changes, it grew the metal in 19 of the 24 that did (RPBE in 4, and rev-vdW-DF2 in 2 if every adsorbate crowds every other), and wrongly in 3 of the 11 that didn't. It was off by 78 K (16%; +58 K) in 18 lowest reported temperatures of growth, against 47 K for guessing, and by 267 K (50%; +255 K) in 8 of decomposition, or 126 K (24%; +37 K) with graphite, against 86 K. Temperatures outside 50 to 650 °C count as those ends, and without graphite 9 of the 15 precursors didn't decompose below 650 °C. Most of the processes that grew the metal burn the ligands of Ru, Rh or Ir, and none confirms the model's growth from a chloride, or of a silicide or an aluminide. The model also missed our pass mark on published processes for Co, Cu, Ni, Pt, W and four nitrides, with no silicide or aluminide among them. They were listed beforehand, but the model was then changed after runs on closely related cycles, and a few weren't calculated. In rev-vdW-DF2 it grew the metal in 13 of 15 that did (7 if every adsorbate crowds every other, and 4 in RPBE), though two of those were only a Cu precursor's own decomposition. The count stayed at 13 until more of nitrogen's steps were added, which made it 14, but that came after these results had been seen, so the gain is no test. It grew the metal in just 2 of 12 more that had been set aside as poorer tests. It grew a conducting nitride in 2 of 10 that did, and only from 450 °C. Of 28 that gave an oxide, another nitride or nothing, it wrongly grew the conductor in 11 (4 with that crowding), and nothing in 14. With O₂ or O₃ as the only co-reactant, all 12 processes of Co, Cu, Ni and W really gave oxides, but it gave the metal in 7. It was off by a mean 122 K (23% of the absolute temperature; +89 K with its sign) in 11 lowest reported temperatures of growth, most of all on the nitrides, against 79 K for guessing their median. In 11 temperatures of decomposition, many only bounds and none on Cu or Ni, it was off by 264 K (51%; +264 K), or 135 K (26%; +84 K) with graphite, against 66 K. Those figures count as 650 °C the 2 that didn't grow below that, and the 7 that didn't decompose (1 with graphite)."], "members": [{"member": "C49-TiSi₂(021)", "note": "No temperature can be given in RPBE. The precursor's carbon has no sink in the model's main runs, so any that stays shuts the face, and limits the growth by assumption. A lack of deposition by the precursor alone, or a window's upper end, is therefore no sign that it's stable. In the other limit, if its carbon can also become graphite with no barrier, which may be too easy, the precursor alone first goes on depositing at 475 °C in rev-vdW-DF2. Only bare C atoms and chains become graphite, so any other fragments can jam the face, and delay that by over 100 K.", "rev-vdW-DF2": 748.0, "r²SCAN+rVV10": 623.0, "optB88-vdW": 573.0}, {"member": "C54-TiSi₂(111)", "note": "No temperature can be given in RPBE. With shared crowding, 923 K. The precursor's carbon has no sink in the model's main runs, so any that stays shuts the face, and limits the growth by assumption. A lack of deposition by the precursor alone, or a window's upper end, is therefore no sign that it's stable. In the other limit, if its carbon can also become graphite with no barrier, which may be too easy, the precursor alone first goes on depositing at 475 °C in rev-vdW-DF2. Only bare C atoms and chains become graphite, so any other fragments can jam the face, and delay that by over 100 K.", "rev-vdW-DF2": 748.0, "r²SCAN+rVV10": 773.0, "optB88-vdW": 723.0}, {"member": "C54-TiSi₂(131)", "note": "The precursor's carbon has no sink in the model's main runs, so any that stays shuts the face, and limits the growth by assumption. A lack of deposition by the precursor alone, or a window's upper end, is therefore no sign that it's stable. In the other limit, if its carbon can also become graphite with no barrier, which may be too easy, the precursor alone first goes on depositing at 425 °C in rev-vdW-DF2. Only bare C atoms and chains become graphite, so any other fragments can jam the face, and delay that by over 100 K.", "rev-vdW-DF2": 698.0, "r²SCAN+rVV10": 748.0, "optB88-vdW": 698.0, "RPBE": 748.0}, {"member": "TiSi(210)", "note": "The precursor's carbon has no sink in the model's main runs, so any that stays shuts the face, and limits the growth by assumption. A lack of deposition by the precursor alone, or a window's upper end, is therefore no sign that it's stable. In the other limit, if its carbon can also become graphite with no barrier, which may be too easy, the precursor alone first goes on depositing at 350 °C in rev-vdW-DF2. Only bare C atoms and chains become graphite, so any other fragments can jam the face, and delay that by over 100 K.", "rev-vdW-DF2": 623.0, "r²SCAN+rVV10": 648.0, "optB88-vdW": 623.0, "RPBE": 773.0}, {"member": "Ti₅Si₃(0001)", "note": "No temperature can be given in rev-vdW-DF2, r²SCAN+rVV10, optB88-vdW and RPBE. The precursor's carbon has no sink in the model's main runs, so any that stays shuts the face, and limits the growth by assumption. A lack of deposition by the precursor alone, or a window's upper end, is therefore no sign that it's stable. In the other limit, if its carbon can also become graphite with no barrier, which may be too easy, the precursor alone still stops up to 650 °C in rev-vdW-DF2. Other residues, or fragments that don't reach bare C, can still shut the face, so that is no sign of stability either."}], "agreement": {"margin": 25.0, "all methods but RPBE": {"on_each_member's_sign": {"agree": 4, "disagree": 0}, "on_each_pair's_order": {"agree": 2, "disagree": 2, "too_close_to_tell": 2}}, "all methods": {"on_each_member's_sign": {"agree": 4, "disagree": 0}, "on_each_pair's_order": {"agree": 1, "disagree": 2, "too_close_to_tell": 3}}, "r²SCAN+rVV10 against rev-vdW-DF2": {"on_each_member's_sign": {"agree": 4, "disagree": 0}, "on_each_pair's_order": {"agree": 2, "disagree": 1, "too_close_to_tell": 3}, "mean_difference": -6.25, "mean_absolute_difference_as_percent_of_the_mean_size": 8.0, "mean_absolute_difference_in_changes_between_members_as_percent_of_their_mean_size": 123.5}, "optB88-vdW against rev-vdW-DF2": {"on_each_member's_sign": {"agree": 4, "disagree": 0}, "on_each_pair's_order": {"agree": 2, "disagree": 2, "too_close_to_tell": 2}, "mean_difference": -50.0, "mean_absolute_difference_as_percent_of_the_mean_size": 7.1, "mean_absolute_difference_in_changes_between_members_as_percent_of_their_mean_size": 129.4}, "RPBE against rev-vdW-DF2": {"on_each_member's_sign": {"agree": 2, "disagree": 0}, "on_each_pair's_order": {"agree": 0, "disagree": 0, "too_close_to_tell": 1}, "mean_difference": 100.0, "mean_absolute_difference_as_percent_of_the_mean_size": 15.1, "mean_absolute_difference_in_changes_between_members_as_percent_of_their_mean_size": 133.3}}}, {"quantity": "the width of the film's window of self-limited growth up to 400 °C, in K (25 for each temperature in it)", "methods_and_checks": ["Our own mean-field simulations of thermal ALD on one face of the film, every 25 °C from 50 to 650 °C, with rate constants from plane-wave DFT: rev-vdW-DF2's structures and vibrations, and each functional's single points. Doses are 10 Pa of the precursor for 2 s and 100 Pa of each co-reactant for 10 s. optB88-vdW is close kin to rev-vdW-DF2, and RPBE has no dispersion, which can give a molecule a false barrier to landing. The model has only the film's own surface and buries free carbon only where a quantity says so, so it can miss the decomposition that ends a real window. It assumes that by-products never return, so that an uphill cycle can run, that a dose of Si or B limits itself, and that just one layer of a compound film can react in a cycle, and mixes freely. It also assumes that H and a co-reactant's own species don't crowd the precursor's, though in DFT's layers they do. Many windows rest on that, so a note gives rev-vdW-DF2's value with shared crowding where it differs. Each cycle has its own list of steps, whose choice can change a carbon-bearing precursor's growth hundreds of times, and decide whether there is any. A full layer can jam, since a step's products need their whole size in it, which can give a false lack of growth. Growth can be very sensitive to those sizes: making one residue 7% smaller cut one cycle's a hundredfold, and giving fragments that differ only in H their own sizes, in place of one, moved some onsets by over 200 K, in several functionals alike. Growth counts as the film's where it's near its composition, the precursor doesn't go on depositing with its residues, and no one foreign solid stays favoured, with over one atom a nm² of its foreign elements on the face, through all the doses (in unlimited growth, the precursor's) of the last cycle, or of most of the last ones where they swing. One usually is after some dose, so a real film may be impure. Growth doesn't count as self-limited where a longer dose of the precursor, or of a co-reactant with Al or Zn, was found to raise the deposit steeply, to several layers. All four functionals put every checked deposition from a halide, a carbonyl or RuO4 too far uphill, by about half of its enthalpy's mean size, so a lack of growth, or etching, may be false even where they agree. This model missed our pass mark against published processes (70% of each outcome right, and temperatures within 50 K, better than guessing their median and 75% in order). So did an earlier version, whose cases guided its changes. It ran at its own doses, on flat faces, and is fitted to no case, but wasn't built blind to any. Growth counted, self-limited or not, at any temperature that the paper tried, unless one foreign solid stayed favoured. The figures are rev-vdW-DF2's. Its new cases are too few for a pass. Of 6 processes that grew the metal, it grew it in 3, but all of those are just old cases with one more dose. In 6 that grew an oxide or a nitride, it grew no metal, but nothing else either. For 7 precursors, its temperatures of decomposition were a mean 219 K from the published ones (42% of the absolute temperature; +162 K with its sign), or 120 K (23%; +40 K) if their carbon can become graphite, against 85 K for guessing their median. Many of the published ones are only upper bounds, and one is disputed. On the old cases, which are no test of the changes, it grew the metal in 19 of the 24 that did (RPBE in 4, and rev-vdW-DF2 in 2 if every adsorbate crowds every other), and wrongly in 3 of the 11 that didn't. It was off by 78 K (16%; +58 K) in 18 lowest reported temperatures of growth, against 47 K for guessing, and by 267 K (50%; +255 K) in 8 of decomposition, or 126 K (24%; +37 K) with graphite, against 86 K. Temperatures outside 50 to 650 °C count as those ends, and without graphite 9 of the 15 precursors didn't decompose below 650 °C. Most of the processes that grew the metal burn the ligands of Ru, Rh or Ir, and none confirms the model's growth from a chloride, or of a silicide or an aluminide. The model also missed our pass mark on published processes for Co, Cu, Ni, Pt, W and four nitrides, with no silicide or aluminide among them. They were listed beforehand, but the model was then changed after runs on closely related cycles, and a few weren't calculated. In rev-vdW-DF2 it grew the metal in 13 of 15 that did (7 if every adsorbate crowds every other, and 4 in RPBE), though two of those were only a Cu precursor's own decomposition. The count stayed at 13 until more of nitrogen's steps were added, which made it 14, but that came after these results had been seen, so the gain is no test. It grew the metal in just 2 of 12 more that had been set aside as poorer tests. It grew a conducting nitride in 2 of 10 that did, and only from 450 °C. Of 28 that gave an oxide, another nitride or nothing, it wrongly grew the conductor in 11 (4 with that crowding), and nothing in 14. With O₂ or O₃ as the only co-reactant, all 12 processes of Co, Cu, Ni and W really gave oxides, but it gave the metal in 7. It was off by a mean 122 K (23% of the absolute temperature; +89 K with its sign) in 11 lowest reported temperatures of growth, most of all on the nitrides, against 79 K for guessing their median. In 11 temperatures of decomposition, many only bounds and none on Cu or Ni, it was off by 264 K (51%; +264 K), or 135 K (26%; +84 K) with graphite, against 66 K. Those figures count as 650 °C the 2 that didn't grow below that, and the 7 that didn't decompose (1 with graphite)."], "members": [{"member": "C49-TiSi₂(021)", "note": "The precursor's carbon has no sink in the model's main runs, so any that stays shuts the face, and limits the growth by assumption. A lack of deposition by the precursor alone, or a window's upper end, is therefore no sign that it's stable. In the other limit, if its carbon can also become graphite with no barrier, which may be too easy, the precursor alone first goes on depositing at 475 °C in rev-vdW-DF2. Only bare C atoms and chains become graphite, so any other fragments can jam the face, and delay that by over 100 K. ", "rev-vdW-DF2": 0.0, "r²SCAN+rVV10": 0.0, "optB88-vdW": 0.0, "RPBE": 0.0}, {"member": "C54-TiSi₂(111)", "note": "The precursor's carbon has no sink in the model's main runs, so any that stays shuts the face, and limits the growth by assumption. A lack of deposition by the precursor alone, or a window's upper end, is therefore no sign that it's stable. In the other limit, if its carbon can also become graphite with no barrier, which may be too easy, the precursor alone first goes on depositing at 475 °C in rev-vdW-DF2. Only bare C atoms and chains become graphite, so any other fragments can jam the face, and delay that by over 100 K. Near or below the simulated amounts of Si*, DFT's layers rebuild the face or react, so their saturation is unsure, and a real face may go on reacting.", "rev-vdW-DF2": 0.0, "r²SCAN+rVV10": 0.0, "optB88-vdW": 0.0, "RPBE": 0.0}, {"member": "C54-TiSi₂(131)", "note": "The precursor's carbon has no sink in the model's main runs, so any that stays shuts the face, and limits the growth by assumption. A lack of deposition by the precursor alone, or a window's upper end, is therefore no sign that it's stable. In the other limit, if its carbon can also become graphite with no barrier, which may be too easy, the precursor alone first goes on depositing at 425 °C in rev-vdW-DF2. Only bare C atoms and chains become graphite, so any other fragments can jam the face, and delay that by over 100 K. Near or below the simulated amounts of Si*, DFT's layers rebuild the face or react, so their saturation is unsure, and a real face may go on reacting.", "rev-vdW-DF2": 0.0, "r²SCAN+rVV10": 0.0, "optB88-vdW": 0.0, "RPBE": 0.0}, {"member": "TiSi(210)", "note": "The precursor's carbon has no sink in the model's main runs, so any that stays shuts the face, and limits the growth by assumption. A lack of deposition by the precursor alone, or a window's upper end, is therefore no sign that it's stable. In the other limit, if its carbon can also become graphite with no barrier, which may be too easy, the precursor alone first goes on depositing at 350 °C in rev-vdW-DF2. Only bare C atoms and chains become graphite, so any other fragments can jam the face, and delay that by over 100 K. At 400 °C in optB88-vdW the cycles don't settle, but swing, and their mean is given. Such swings need the model's uniform layer, and may not be real.", "rev-vdW-DF2": 0.0, "r²SCAN+rVV10": 0.0, "optB88-vdW": 0.0, "RPBE": 0.0}, {"member": "Ti₅Si₃(0001)", "note": "The precursor's carbon has no sink in the model's main runs, so any that stays shuts the face, and limits the growth by assumption. A lack of deposition by the precursor alone, or a window's upper end, is therefore no sign that it's stable. In the other limit, if its carbon can also become graphite with no barrier, which may be too easy, the precursor alone still stops up to 650 °C in rev-vdW-DF2. Other residues, or fragments that don't reach bare C, can still shut the face, so that is no sign of stability either. Up to 400 °C the film is etched as TiI4 (which is assumed to be as volatile as TiBr4) in only some functionals (300 to 350 °C in rev-vdW-DF2; 250 to 400 °C in optB88-vdW; 200 to 325 °C in RPBE), so that may be their error.", "rev-vdW-DF2": 0.0, "r²SCAN+rVV10": 0.0, "optB88-vdW": 0.0, "RPBE": 0.0}], "agreement": {"margin": 25.0, "all methods but RPBE": {"on_each_member's_sign": {"agree": 0, "disagree": 0, "too_close_to_tell": 5}, "on_each_pair's_order": {"agree": 0, "disagree": 0, "too_close_to_tell": 10}}, "all methods": {"on_each_member's_sign": {"agree": 0, "disagree": 0, "too_close_to_tell": 5}, "on_each_pair's_order": {"agree": 0, "disagree": 0, "too_close_to_tell": 10}}, "r²SCAN+rVV10 against rev-vdW-DF2": {"on_each_member's_sign": {"agree": 0, "disagree": 0, "too_close_to_tell": 5}, "on_each_pair's_order": {"agree": 0, "disagree": 0, "too_close_to_tell": 10}, "mean_difference": 0.0, "mean_absolute_difference_as_percent_of_the_mean_size": null, "mean_absolute_difference_in_changes_between_members_as_percent_of_their_mean_size": null}, "optB88-vdW against rev-vdW-DF2": {"on_each_member's_sign": {"agree": 0, "disagree": 0, "too_close_to_tell": 5}, "on_each_pair's_order": {"agree": 0, "disagree": 0, "too_close_to_tell": 10}, "mean_difference": 0.0, "mean_absolute_difference_as_percent_of_the_mean_size": null, "mean_absolute_difference_in_changes_between_members_as_percent_of_their_mean_size": null}, "RPBE against rev-vdW-DF2": {"on_each_member's_sign": {"agree": 0, "disagree": 0, "too_close_to_tell": 5}, "on_each_pair's_order": {"agree": 0, "disagree": 0, "too_close_to_tell": 10}, "mean_difference": 0.0, "mean_absolute_difference_as_percent_of_the_mean_size": null, "mean_absolute_difference_in_changes_between_members_as_percent_of_their_mean_size": null}}}]}